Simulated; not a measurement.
{"material": "I4/mmm Y₂BiO₂(001) on Pc Ag₂ZnSiS₄(010)", "family": "metals on semiconductors and insulators", "design": {"substrate": "Ag2ZnSiS4", "film": "Y2BiO2", "fit": 1}, "method": "One abrupt interface between two stoichiometric slabs in vacuum, at 0 K, with the film strained to the substrate. Each crystal was relaxed beforehand in r²SCAN+rVV10 in VASP. The learned potential PET-MAD ranked its faces and endings, and with D3 chose the arrangement, and but for a ferromagnet set the film's thinning and inner displacements and each slab's far face, which DFT holds as they are. r²SCAN+rVV10 in our DFT code (PAW, 480 eV, dipole correction) relaxed up to 6 Å on each side of the interface, and the same atoms of each slab alone, for up to three pairs of endings. The values are those of the pair with the highest work of separation less what its two cuts cost in the potential. Band edges are those of the unstrained bulk crystals in HSE06, plus any spin–orbit shift from r²SCAN in VASP, lined up by the atoms' potentials in each slab's middle, and followed to the interface along any field there.", "check_against_measurements": {"summary": "The barriers were compared with published measurements on 249 pairs, whatever face was measured and with a pair's two barriers related by its measured gap, and were 0.45 eV off for electrons and 0.53 for holes (root mean square), with the largest misses on wide gaps. Their differences between two substrates under one metal beat predicting none, though for electrons only narrowly without the gaps of over 5 eV, but those between two metals on one substrate didn't: they were 0.44 eV off against 0.38, though 70% of those measured at 0.2 eV or more had the right sign. The works were compared with those of 62 pairs, mostly from liquid drops on ceramics or glass and then raised by 28% (the median by which the solid metals' calculated surface energies exceed their liquids' measured surface tensions), and were 0.76 J/m² too high on average, most of all on nitrides, SiC and diamond, and their differences were worse than predicting none (1.04 against 0.54 J/m²). The dipole is unchecked. Where two metals' barriers were calculated to differ by 0.65 eV or more, the measured difference was typically a third of that, so a ranking of metals is the calculation's, and may not hold in real contacts. The 25 electron barriers that were calculated at 0.6 eV or less, with 1.5 eV or more for holes, were 0.5 eV too low on average. About a fifth of the library was added after this comparison: most of its magnets, ordered alloys and semimetals, every crystal of over 24 atoms, and those with Pr, Nd or a noble gas. Eleven electron barriers with those metals, seven of them Cr's, were then 0.77 eV off, or 0.43 without Cr on BN, which was 2.2 eV too low. Three more were stopped unfinished.", "properties": {"electron barrier": {"bar": "missed, with an error in a change of substrate of 0.63 eV, against a bar of 0.40 and 1.31 for predicting no change", "least_change_taken_as_resolved": "0.65 eV"}, "hole barrier": {"bar": "missed, with an error in a change of substrate of 0.80 eV, against a bar of 0.40 and 1.71 for predicting no change", "least_change_taken_as_resolved": "0.8 eV"}}, "failed": {"a barrier's change between two metals on one substrate": "an error of 0.44 eV, against a bar of 0.40 and 0.38 for predicting no change", "work of separation": "an error in a change of 1.04 J/m², against a bar of 0.45 and 0.54 for predicting no change"}}, "warnings": ["Nothing tests whether the two crystals would react, or whether this interface could be grown. Other faces, endings or oxygen contents can give very different values."], "caution": "Some of these results are doubtful; see the notes after them.", "substrate": {"formula": "Ag2ZnSiS4", "space_group": "Pc", "lattice_lengths_A": [6.402, 6.529, 10.095], "face": "(010)", "cells_in_the_ending": 1, "outer_planes_before_relaxing": "AgZnS₂, SiS at 1.0 Å, AgS at 1.3 Å", "hse06_gap_eV": 2.98, "spin_orbit_coupling_included": true, "bare_ionisation_energy_eV": 6.68, "bare_electron_affinity_eV": 3.7}, "film": {"formula": "Y2BiO2", "space_group": "I4/mmm", "lattice_lengths_A": [3.855, 3.855, 13.401], "face": "(001)", "cells_in_the_ending": 1, "outer_planes_before_relaxing": "Y, O₂ at 1.1 Å, Y at 2.2 Å", "bare_work_function_eV": 3.95}, "fit": "10 cells of Y₂BiO₂(001) on 3 of Ag₂ZnSiS₄(010), with [010] along [101], in 150.9 Å² and 244 atoms; the film is strained by +2.0% and −0.4% in the plane and −0.4% along its normal", "values": {"electron_barrier_eV": 0.25, "hole_barrier_eV": 2.73, "work_of_separation_J_per_m2": 1.67, "shortest_distance_across_A": 2.84, "interface_dipole_eV": -0.0}, "standard_errors": {"electron_barrier_eV": 0.2, "hole_barrier_eV": 0.2}, "definitions": {"electron_barrier_eV": "The substrate's conduction edge less the Fermi level.", "hole_barrier_eV": "The Fermi level less the substrate's valence edge.", "work_of_separation_J_per_m2": "The energy to part the interface into two relaxed slabs, with the film still strained.", "shortest_distance_across_A": "The shortest distance between an atom of the substrate and one of the film.", "interface_dipole_eV": "How far joining raises the film's levels against the substrate's, from where a common vacuum level puts them.", "standard_errors": "Rough allowances for tied endings, a field in a slab or charge in r²SCAN's bands. They aren't statistical, and leave out the method's own error."}, "search": ["the learned potential PET-MAD, with D3's dispersion, relaxed 32 placings of 2 pairs of endings, and has a work of separation of 1.84 J/m² for this one", "Ag₂ZnSiS₄ ends, before relaxing and in one cell of its face, in AgZnS₂, SiS at 1.0 Å, AgS at 1.3 Å", "Y₂BiO₂ ends, before relaxing and in one cell of its face, in Y, O₂ at 1.1 Å, Y at 2.2 Å"], "other_endings": ["in the same DFT with Y₂BiO₂ ending in Bi, Y at 2.2 Å, which ranks 1.21 J/m² behind: electron barrier 1.66 eV, hole barrier 1.32 eV, dipole −0.58 eV and work of separation 0.37 J/m²"], "bonding": "shortest distance across 2.84 Å (Y–S, the film's atom first); contacts within 1.17 times their covalent radii and 0.7 Å of both atoms' shortest: Y–S 8.6 per nm² at 2.84–3.38 Å, Y–Zn 6.0 per nm² at 2.97–3.58 Å, Y–Ag 3.3 per nm² at 3.01–3.77 Å, Y–Si 0.7 per nm² at 3.30 Å", "structure": {"cell_A": [[-0.065, 7.858, 0.0], [-19.206, 0.0, 0.0], [0.0, 0.0, 44.8]], "symbols": "S Ag S Zn S Si Ag S S Ag Si S Zn S Ag S S Ag S Zn S Si Ag S S Ag Si S Zn S Ag S S Ag S Zn S Si Ag S S Ag Si S Zn S Ag S S Ag S Zn S Si Ag S S Ag Si S Zn S Ag S S Ag S Zn S Si Ag S S Ag Si S Zn S Ag S S Ag S Zn S Si Ag S S Ag Si S Zn S Ag S S Ag S Zn S Si Ag S S Ag Si S Zn S Ag S S Ag S Zn S Si Ag S S Ag Si S Zn S Ag S S Ag S Zn S Si Ag S S Ag Si S Zn S Ag S Bi Y O O Y Bi Y O O Y Bi Y O O Y Bi Y O O Y Bi Y O O Y Bi Y O O Y Bi Y O O Y Bi Y O O Y Bi Y O O Y Bi Y O O Y Bi Y O O Y Bi Y O O Y Bi Y O O Y Bi Y O O Y Bi Y O O Y Bi Y O O Y Bi Y O O Y Bi Y O O Y Bi Y O O Y Bi Y O O Y", "substrate_atoms": 144, "positions_from_the_learned_potential_A": [[-9.11, 6.22, 6.85], [-6.87, 5.83, 7.73], [-8.76, 1.84, 7.17], [-6.65, 1.88, 7.91], [-11.72, 0.06, 7.77], [-9.57, 0.03, 7.99], [-9.45, 4.12, 8.2], [-12.06, 3.83, 8.54], [-9.02, 7.84, 10.07], [-12.87, 7.83, 10.13], [-12.8, 3.99, 10.55], [-8.52, 4.07, 10.62], [-9.61, 5.99, 11.32], [-11.95, 5.76, 11.37], [-9.72, 1.98, 11.38], [-12.21, 2.17, 11.52], [-9.03, 6.13, 13.6], [-6.54, 5.9, 13.73], [-8.75, 1.79, 13.75], [-6.43, 2.03, 13.77], [-11.71, 0.14, 14.52], [-9.59, 0.04, 14.62], [-9.64, 3.93, 14.82], [-12.16, 3.87, 15.0], [-8.99, 7.8, 16.65], [-12.87, 7.86, 16.82], [-12.82, 3.97, 17.02], [-8.54, 4.07, 17.12], [-9.66, 5.96, 17.87], [-11.98, 5.72, 17.89], [-9.71, 1.98, 17.91], [-12.19, 2.2, 18.05], [-9.08, 6.17, 20.16], [-6.58, 6.07, 20.17], [-8.81, 2.0, 20.3], [-6.47, 2.07, 20.26], [-11.7, 0.25, 21.22], [-9.56, 0.16, 21.08], [-9.68, 4.08, 21.66], [-12.24, 3.97, 21.73], [-8.72, 0.09, 23.03], [-12.49, 0.03, 23.65], [-12.98, 3.96, 23.7], [-8.46, 4.18, 24.07], [-8.95, 6.57, 24.99], [-12.33, 5.67, 24.84], [-9.9, 2.06, 23.92], [-12.21, 2.31, 24.91], [-2.71, 6.22, 6.85], [-0.47, 5.83, 7.73], [-2.36, 1.84, 7.17], [-0.25, 1.88, 7.91], [-5.32, 0.06, 7.77], [-3.16, 0.03, 7.99], [-3.05, 4.12, 8.2], [-5.66, 3.83, 8.54], [-2.61, 7.84, 10.07], [-6.47, 7.83, 10.13], [-6.39, 3.99, 10.55], [-2.12, 4.07, 10.62], [-3.21, 5.99, 11.32], [-5.55, 5.76, 11.37], [-3.32, 1.98, 11.38], [-5.81, 2.17, 11.52], [-2.62, 6.13, 13.6], [-0.14, 5.9, 13.73], [-2.35, 1.79, 13.75], [-0.02, 2.03, 13.77], [-5.31, 0.14, 14.52], [-3.19, 0.04, 14.62], [-3.23, 3.93, 14.82], [-5.75, 3.87, 15.0], [-2.59, 7.8, 16.65], [-6.47, 7.86, 16.82], [-6.42, 3.97, 17.02], [-2.14, 4.07, 17.12], [-3.26, 5.96, 17.87], [-5.58, 5.72, 17.89], [-3.31, 1.98, 17.91], [-5.79, 2.2, 18.05], [-2.68, 6.18, 20.15], [-0.18, 6.02, 20.21], [-2.41, 1.9, 20.32], [-0.08, 1.99, 20.21], [-5.37, 0.23, 21.19], [-3.23, 0.11, 21.13], [-3.33, 4.05, 21.47], [-5.87, 3.97, 21.6], [-2.67, 7.79, 23.17], [-6.3, 7.65, 23.59], [-6.35, 3.95, 23.64], [-2.15, 4.27, 23.81], [-1.45, 6.5, 25.04], [-5.38, 5.55, 24.71], [-3.39, 2.15, 23.82], [-5.72, 2.21, 24.77], [-15.51, 6.22, 6.85], [-13.28, 5.83, 7.73], [-15.16, 1.84, 7.17], [-13.05, 1.88, 7.91], [-18.12, 0.06, 7.77], [-15.97, 0.03, 7.99], [-15.86, 4.12, 8.2], [-18.46, 3.83, 8.54], [-15.42, 7.84, 10.07], [-19.27, 7.83, 10.13], [-19.2, 3.99, 10.55], [-14.93, 4.07, 10.62], [-16.01, 5.99, 11.32], [-18.36, 5.76, 11.37], [-16.12, 1.98, 11.38], [-18.61, 2.17, 11.52], [-15.43, 6.13, 13.6], [-12.95, 5.9, 13.73], [-15.15, 1.79, 13.75], [-12.83, 2.03, 13.77], [-18.12, 0.14, 14.52], [-15.99, 0.04, 14.62], [-16.04, 3.93, 14.82], [-18.56, 3.87, 15.0], [-15.39, 7.8, 16.65], [-19.27, 7.86, 16.82], [-19.22, 3.97, 17.02], [-14.95, 4.07, 17.12], [-16.06, 5.96, 17.87], [-18.39, 5.72, 17.89], [-16.11, 1.98, 17.91], [-18.6, 2.2, 18.05], [-15.41, 6.13, 20.1], [-12.89, 6.04, 20.23], [-15.15, 1.93, 20.29], [-12.81, 2.1, 20.3], [-18.05, 0.18, 21.04], [-15.9, 0.1, 21.05], [-16.06, 4.04, 21.51], [-18.63, 3.87, 21.42], [-15.12, 7.73, 22.98], [-0.05, 0.13, 23.21], [-0.08, 3.92, 23.4], [-15.1, 3.93, 23.97], [-16.26, 6.81, 24.86], [-18.34, 5.63, 24.26], [-16.27, 1.67, 24.3], [-18.7, 2.28, 24.64], [-16.49, 2.38, 37.95], [-18.4, 0.41, 35.49], [-16.48, 0.42, 34.37], [-18.42, 2.38, 34.41], [-16.5, 2.38, 33.31], [-18.39, 0.41, 31.11], [-16.46, 2.42, 28.99], [-18.39, 2.39, 27.84], [-16.46, 0.44, 27.96], [-18.34, 0.42, 26.84], [-12.65, 2.38, 37.95], [-14.56, 0.41, 35.49], [-12.64, 0.42, 34.37], [-14.58, 2.38, 34.41], [-12.66, 2.38, 33.31], [-14.55, 0.41, 31.11], [-12.64, 2.38, 28.96], [-14.56, 2.41, 27.73], [-12.62, 0.4, 27.82], [-14.58, 0.41, 26.87], [-8.81, 2.38, 37.95], [-10.72, 0.41, 35.49], [-8.8, 0.42, 34.37], [-10.73, 2.38, 34.41], [-8.81, 2.38, 33.31], [-10.71, 0.41, 31.11], [-8.82, 2.4, 29.02], [-10.71, 2.37, 27.8], [-8.8, 0.43, 27.94], [-10.68, 0.38, 26.86], [-4.97, 2.38, 37.95], [-6.88, 0.41, 35.49], [-4.96, 0.42, 34.37], [-6.89, 2.38, 34.41], [-4.97, 2.38, 33.31], [-6.87, 0.41, 31.11], [-4.96, 2.37, 28.91], [-6.92, 2.37, 27.81], [-4.96, 0.4, 27.74], [-6.94, 0.4, 26.82], [-1.13, 2.38, 37.95], [-3.04, 0.41, 35.49], [-1.11, 0.42, 34.37], [-3.05, 2.38, 34.41], [-1.13, 2.38, 33.31], [-3.03, 0.41, 31.11], [-1.15, 2.41, 28.94], [-3.05, 2.4, 27.65], [-1.11, 0.44, 27.87], [-3.0, 0.37, 26.81], [-16.53, 6.31, 37.95], [-18.44, 4.34, 35.49], [-16.51, 4.34, 34.37], [-18.45, 6.31, 34.41], [-16.53, 6.31, 33.31], [-18.42, 4.34, 31.11], [-16.51, 6.29, 29.0], [-18.43, 6.31, 27.81], [-16.48, 4.36, 27.78], [-18.41, 4.34, 26.8], [-12.68, 6.31, 37.95], [-14.59, 4.34, 35.49], [-12.67, 4.34, 34.37], [-14.61, 6.31, 34.41], [-12.69, 6.31, 33.31], [-14.58, 4.34, 31.11], [-12.67, 6.31, 29.02], [-14.57, 6.31, 27.86], [-12.65, 4.34, 27.88], [-14.53, 4.41, 26.77], [-8.84, 6.31, 37.95], [-10.75, 4.34, 35.49], [-8.83, 4.34, 34.37], [-10.77, 6.31, 34.41], [-8.85, 6.31, 33.31], [-10.74, 4.34, 31.11], [-8.85, 6.29, 29.01], [-10.77, 6.3, 27.86], [-8.84, 4.34, 27.85], [-10.76, 4.35, 26.81], [-5.0, 6.31, 37.95], [-6.91, 4.34, 35.49], [-4.99, 4.34, 34.37], [-6.93, 6.31, 34.41], [-5.01, 6.31, 33.31], [-6.9, 4.34, 31.11], [-5.03, 6.31, 28.99], [-6.93, 6.31, 27.84], [-4.99, 4.34, 27.84], [-6.92, 4.35, 26.82], [-1.16, 6.31, 37.95], [-3.07, 4.34, 35.49], [-1.15, 4.34, 34.37], [-3.08, 6.31, 34.41], [-1.16, 6.31, 33.31], [-3.06, 4.34, 31.11], [-1.16, 6.3, 28.96], [-3.12, 6.31, 27.86], [-1.16, 4.35, 27.75], [-3.11, 4.42, 26.72]], "relaxed_positions_A": [[-9.11, 6.22, 6.85], [-6.87, 5.83, 7.73], [-8.76, 1.84, 7.17], [-6.65, 1.88, 7.91], [-11.72, 0.06, 7.77], [-9.57, 0.03, 7.99], [-9.45, 4.12, 8.2], [-12.06, 3.83, 8.54], [-9.02, 7.84, 10.07], [-12.87, 7.83, 10.13], [-12.8, 3.99, 10.55], [-8.52, 4.07, 10.62], [-9.61, 5.99, 11.32], [-11.95, 5.76, 11.37], [-9.72, 1.98, 11.38], [-12.21, 2.17, 11.52], [-9.03, 6.13, 13.6], [-6.54, 5.9, 13.73], [-8.75, 1.79, 13.75], [-6.43, 2.03, 13.77], [-11.71, 0.14, 14.52], [-9.59, 0.04, 14.62], [-9.64, 3.93, 14.82], [-12.16, 3.87, 15.0], [-8.99, 7.8, 16.65], [-12.87, 7.86, 16.82], [-12.82, 3.97, 17.02], [-8.54, 4.07, 17.12], [-9.66, 5.96, 17.87], [-11.98, 5.72, 17.89], [-9.71, 1.98, 17.91], [-12.19, 2.2, 18.05], [-9.01, 6.15, 20.12], [-6.51, 6.0, 20.25], [-8.8, 1.94, 20.27], [-6.46, 2.06, 20.3], [-11.69, 0.17, 21.16], [-9.55, 0.11, 21.08], [-9.6, 4.06, 21.62], [-12.13, 3.86, 21.68], [-8.72, 0.04, 23.03], [-12.66, -0.06, 23.6], [-12.88, 3.88, 23.7], [-8.47, 4.16, 24.05], [-8.95, 6.5, 24.95], [-12.06, 5.59, 24.71], [-9.85, 2.05, 23.89], [-12.12, 2.19, 24.89], [-2.71, 6.22, 6.85], [-0.47, 5.83, 7.73], [-2.36, 1.84, 7.17], [-0.25, 1.88, 7.91], [-5.32, 0.06, 7.77], [-3.16, 0.03, 7.99], [-3.05, 4.12, 8.2], [-5.66, 3.83, 8.54], [-2.61, 7.84, 10.07], [-6.47, 7.83, 10.13], [-6.39, 3.99, 10.55], [-2.12, 4.07, 10.62], [-3.21, 5.99, 11.32], [-5.55, 5.76, 11.37], [-3.32, 1.98, 11.38], [-5.81, 2.17, 11.52], [-2.62, 6.13, 13.6], [-0.14, 5.9, 13.73], [-2.35, 1.79, 13.75], [-0.02, 2.03, 13.77], [-5.31, 0.14, 14.52], [-3.19, 0.04, 14.62], [-3.23, 3.93, 14.82], [-5.75, 3.87, 15.0], [-2.59, 7.8, 16.65], [-6.47, 7.86, 16.82], [-6.42, 3.97, 17.02], [-2.14, 4.07, 17.12], [-3.26, 5.96, 17.87], [-5.58, 5.72, 17.89], [-3.31, 1.98, 17.91], [-5.79, 2.2, 18.05], [-2.62, 6.21, 20.11], [-0.12, 5.97, 20.26], [-2.37, 1.92, 20.26], [-0.01, 2.03, 20.29], [-5.33, 0.22, 21.14], [-3.18, 0.14, 21.11], [-3.31, 4.05, 21.37], [-5.85, 3.93, 21.63], [-2.6, 7.87, 23.12], [-6.24, 7.67, 23.54], [-6.36, 3.94, 23.69], [-2.29, 4.39, 23.73], [-1.61, 6.51, 24.97], [-5.42, 5.57, 24.72], [-3.4, 2.19, 23.81], [-5.74, 2.19, 24.79], [-15.51, 6.22, 6.85], [-13.28, 5.83, 7.73], [-15.16, 1.84, 7.17], [-13.05, 1.88, 7.91], [-18.12, 0.06, 7.77], [-15.97, 0.03, 7.99], [-15.86, 4.12, 8.2], [-18.46, 3.83, 8.54], [-15.42, 7.84, 10.07], [-19.27, 7.83, 10.13], [-19.2, 3.99, 10.55], [-14.93, 4.07, 10.62], [-16.01, 5.99, 11.32], [-18.36, 5.76, 11.37], [-16.12, 1.98, 11.38], [-18.61, 2.17, 11.52], [-15.43, 6.13, 13.6], [-12.95, 5.9, 13.73], [-15.15, 1.79, 13.75], [-12.83, 2.03, 13.77], [-18.12, 0.14, 14.52], [-15.99, 0.04, 14.62], [-16.04, 3.93, 14.82], [-18.56, 3.87, 15.0], [-15.39, 7.8, 16.65], [-19.27, 7.86, 16.82], [-19.22, 3.97, 17.02], [-14.95, 4.07, 17.12], [-16.06, 5.96, 17.87], [-18.39, 5.72, 17.89], [-16.11, 1.98, 17.91], [-18.6, 2.2, 18.05], [-15.4, 6.13, 20.08], [-12.9, 5.9, 20.32], [-15.15, 1.91, 20.28], [-12.82, 2.05, 20.33], [-18.04, 0.17, 21.04], [-15.87, 0.08, 21.12], [-16.01, 4.07, 21.58], [-18.61, 3.88, 21.51], [-15.21, 7.72, 23.05], [0.11, 0.21, 23.31], [-0.2, 3.98, 23.48], [-14.96, 3.84, 23.91], [-16.09, 6.54, 25.0], [-18.46, 5.71, 24.33], [-16.28, 1.62, 24.85], [-18.94, 2.34, 24.71], [-16.47, 2.36, 38.06], [-18.38, 0.4, 35.6], [-16.45, 0.4, 34.47], [-18.39, 2.36, 34.51], [-16.47, 2.36, 33.41], [-18.36, 0.4, 31.22], [-16.43, 2.4, 29.13], [-18.36, 2.38, 27.96], [-16.44, 0.38, 28.16], [-18.25, 0.42, 26.97], [-12.63, 2.36, 38.06], [-14.53, 0.4, 35.6], [-12.61, 0.4, 34.47], [-14.55, 2.36, 34.51], [-12.63, 2.36, 33.41], [-14.52, 0.4, 31.22], [-12.62, 2.36, 29.07], [-14.53, 2.38, 27.93], [-12.59, 0.38, 27.92], [-14.61, 0.38, 27.02], [-8.78, 2.36, 38.06], [-10.69, 0.4, 35.6], [-8.77, 0.4, 34.47], [-10.71, 2.36, 34.51], [-8.79, 2.36, 33.41], [-10.68, 0.4, 31.22], [-8.79, 2.38, 29.11], [-10.68, 2.35, 27.88], [-8.78, 0.41, 27.99], [-10.69, 0.37, 26.95], [-4.94, 2.36, 38.06], [-6.85, 0.4, 35.6], [-4.93, 0.4, 34.47], [-6.87, 2.36, 34.51], [-4.95, 2.36, 33.41], [-6.84, 0.4, 31.22], [-4.93, 2.36, 29.02], [-6.89, 2.36, 27.89], [-4.93, 0.38, 27.85], [-6.9, 0.37, 26.94], [-1.1, 2.36, 38.06], [-3.01, 0.4, 35.6], [-1.09, 0.4, 34.47], [-3.02, 2.36, 34.51], [-1.11, 2.36, 33.41], [-3.0, 0.4, 31.22], [-1.1, 2.41, 29.04], [-3.02, 2.4, 27.74], [-1.06, 0.42, 27.97], [-2.94, 0.35, 26.96], [-16.5, 6.29, 38.06], [-18.41, 4.32, 35.6], [-16.48, 4.33, 34.47], [-18.42, 6.29, 34.51], [-16.5, 6.29, 33.41], [-18.4, 4.32, 31.22], [-16.49, 6.24, 29.14], [-18.39, 6.27, 27.9], [-16.45, 4.32, 27.96], [-18.32, 4.31, 26.88], [-12.66, 6.29, 38.06], [-14.57, 4.32, 35.6], [-12.64, 4.33, 34.47], [-14.58, 6.29, 34.51], [-12.66, 6.29, 33.41], [-14.56, 4.32, 31.22], [-12.65, 6.27, 29.12], [-14.55, 6.25, 28.01], [-12.64, 4.31, 27.92], [-14.58, 4.36, 26.86], [-8.82, 6.29, 38.06], [-10.73, 4.32, 35.6], [-8.8, 4.33, 34.47], [-10.74, 6.29, 34.51], [-8.82, 6.29, 33.41], [-10.72, 4.32, 31.22], [-8.83, 6.27, 29.1], [-10.75, 6.27, 27.93], [-8.81, 4.32, 27.91], [-10.76, 4.32, 26.9], [-4.98, 6.29, 38.06], [-6.88, 4.32, 35.6], [-4.96, 4.33, 34.47], [-6.9, 6.29, 34.51], [-4.98, 6.29, 33.41], [-6.87, 4.32, 31.22], [-4.99, 6.29, 29.12], [-6.9, 6.29, 27.93], [-4.96, 4.33, 27.9], [-6.89, 4.34, 26.92], [-1.13, 6.29, 38.06], [-3.04, 4.32, 35.6], [-1.12, 4.33, 34.47], [-3.06, 6.29, 34.51], [-1.14, 6.29, 33.41], [-3.03, 4.32, 31.22], [-1.09, 6.27, 29.06], [-3.07, 6.28, 27.97], [-1.11, 4.34, 27.81], [-3.05, 4.42, 26.83]], "largest_force_eV_per_A": 0.067}, "notes_on_the_results": {"known_limit": "The crystals have begun to react or mix, which the values include, where atoms have lost at least half of their shortest bonds to their own crystal and are bonded to the other: 3 S of Ag₂ZnSiS₄ (from Zn to Y). Against measurements of liquid metals on crystals with a gap, this method's works of separation did worse than predicting no change. They are those of ideal, clean faces, and can be many times the measured ones, above all on diamond, SiC and nitrides. Where a line on other endings gives only their values, their warnings weren't printed. Such an ending may have a field, charge in its bands, next to no gap or rearranged atoms, as about half of those in a test of junctions did. ", "warnings": ["The Fermi level has reached r²SCAN's own conduction band, whose carriers hold it back, so the barriers are less sure. The edges are read just behind the relaxed atoms.", "The interface has rearranged, moving an atom of Zn in Ag₂ZnSiS₄ by 1.8 Å. The work includes that, and another search could end elsewhere."]}, "run_times": ["structure search with the learned potential PET-MAD and D3 (244 atoms): 465 s on 16 vCPUs (AMD EPYC).", "r²SCAN+rVV10 potentials and edges of a bulk crystal in our DFT code (16 atoms): 14 s on 16 vCPUs (AMD EPYC).", "HSE06 band edges of a bulk crystal in our DFT code (16 atoms): 9 s on 16 vCPUs (AMD EPYC).", "r²SCAN+rVV10 relaxation of a slab in our DFT code, 4 runs (100 to 244 atoms): 154 to 2,432 s each on 16 vCPUs (AMD EPYC, Intel Xeon).", "r²SCAN+rVV10 single point of a slab in our DFT code, 2 runs (244 atoms): 367 to 1,082 s each on 60 vCPUs (Intel Xeon).", "r²SCAN+rVV10 single point of a slab in our DFT code, 3 runs (100 to 144 atoms): 101 to 214 s each on 16 vCPUs (AMD EPYC).", "r²SCAN+rVV10 relaxation of a slab in our DFT code (244 atoms): 2,437 s on 60 vCPUs (AMD EPYC).", "r²SCAN+rVV10 relaxation of a slab in our DFT code, with no result as it stopped with an error, 2 runs: 396 to 429 s each on 16 vCPUs (AMD EPYC)."]}